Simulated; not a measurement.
{"property": "nucleation of a metal on a surface: a small cluster, flat against heaped", "metal": "Rh", "atoms": 3, "substrate": "α-cristobalite SiO₂(101) with 4.9 Cl per nm²", "series": ["Rh clusters on α-cristobalite SiO₂(101) with 4.9 Cl per nm², by the number of atoms", "Clusters of 3 atoms on α-cristobalite SiO₂(101) with 4.9 Cl per nm², by the metal", "Clusters of 3 Rh atoms, by the substrate"], "slab": "The slab was cut from the bulk crystal, with two sheets of tetrahedra. Its lowest layers are held at the bulk's places, and their cut bonds are capped with H. Its top was annealed with the learned potential PET-MAD-S 1.6, and r²SCAN+rVV10 then chose among several forms. Its cell has 104 atoms.", "method": "Plane-wave PAW DFT, with a dipole correction, a 2×2 k-mesh and 0.03 eV of Gaussian smearing, from which the energies are extrapolated to none. r²SCAN+rVV10 (cutoff 570 eV) chose the structures. PBEsol (510 eV) and rev-vdW-DF2 (510 eV) relaxed those again wherever they give a value, with no wider search. All are on r²SCAN+rVV10's lattice. In the DFT code each final energy had a search for lower electronic states with collinear spins, which doesn't try every magnetic order. There is no spin–orbit, zero-point or thermal term, and no vibrations were calculated. The free atom is in each method's lowest state, which needn't be the real atom's.", "search": "The learned potentials PET-MAD-S v1.6.0 and PET-OMat-S v1.0.0 (with D3) and a third one relaxed 390 random, grown and altered starts, and any that split or came within 4.3 Å of its periodic image was dropped. r²SCAN+rVV10 at 450 eV on a 1×1 k-mesh shifted off Γ began to relax 22 of their low structures, and went on with 9, of which 4 had the full settings. A potential also chose some of the relaxations' steps, but every structure here ends on DFT's own forces (at most 0.06 eV/Å, or 0.08 in the other relaxed methods).", "definitions": "A cluster is heaped if an atom sits on top of others, or stands over 1.2 Å above one and clearly further from the slab, so an upright one counts. Any other is called flat, and can be tilted, puckered or even three-dimensional. Either may be a saddle. One under which a bond of the slab has parted counts apart, as reacted. Reactions, alloying and defects weren't searched for. But for their difference, the energies are of the lower of flat and heaped, and a positive binding is a gain.", "known_errors": "This method missed our own marks against measurements. In r²SCAN+rVV10, dimers' binding on metals had a median error of 47% (0.09 eV; always guessing the measured median gives 34%), too strong in 6 of 14, with the right sign in 10 of 11 changes over 0.1 eV. Lone atoms' binding, nearly all on metals, had a median error of 26% (0.53 eV; always guessing the measured median gives 15%), too strong in 21 of 26, with the right sign in 48 of 62 changes over 0.1 eV. Whether the flat cluster of six is the lower gave the observed wetting in 50 of 59 pairs, and wrongly said 'wets' in 9 and 'does not wet' in 0, while guessing that metals alone are wetted gets 50. No nitride, silica or passivated face was among these. A search of twice the effort from another seed, on 25 random pairs of this sort, ended over 0.1 eV lower for 8 of 129 structures and as much higher for 1 (by at most 1.2 eV, or 11% of that one's binding against free atoms). It found 6 forms that the first hadn't, and missed 3. With a denser mesh (and a metal one layer thicker) or a wider sheet, the binding per atom of 12 clusters of four against free atoms moved by at most 0.09 eV (2%). Heaped less flat moved by at most 0.11 eV (10% of its mean size), but for one case whose new search missed the lowest heap, by 2.0 eV.", "doubts": ["Some of these results are doubtful; see the notes after them."], "energies_eV": {"heaped less flat, for the whole cluster (positive if flat is lower)": {"r²SCAN+rVV10": -0.02, "rev-vdW-DF2": -0.05}, "binding per atom, against lone adatoms": {"r²SCAN+rVV10": 0.86, "PBEsol": 0.72, "rev-vdW-DF2": 1.0}, "binding of the last atom, against a lone adatom": {"r²SCAN+rVV10": 1.61, "PBEsol": 1.39, "rev-vdW-DF2": 1.88}, "energy per atom over the bulk metal": {"r²SCAN+rVV10": 3.49, "PBEsol": 3.7, "rev-vdW-DF2": 3.46}, "binding per atom, against free atoms": {"r²SCAN+rVV10": 2.3, "PBEsol": 2.98, "rev-vdW-DF2": 2.65}}, "agreement_on_the_sign": {"heaped less flat, for the whole cluster (positive if flat is lower)": "too close to tell, as a value is within 0.05 eV of zero", "binding per atom, against lone adatoms": "all 3 methods agree"}, "changes_of_form": ["In PBEsol the flat cluster reacted with the surface.", "Of the flat structures that r²SCAN+rVV10 followed, 3 reacted with the surface. So the one that is given may be barely stable, or a saddle.", "Of the heaped structures that r²SCAN+rVV10 followed, 1 became flat and 4 reacted with the surface. So the one that is given may be barely stable, or a saddle."], "reacted_over_the_lowest_intact_in_r²SCAN+rVV10_eV": -3.28, "structures_in_r²SCAN+rVV10": {"surface_cell_ang": [[12.86, 0.0], [-2.05, 12.69]], "flat": {"shape": "planar", "raised_atoms": 0, "distances_between_neighbours_ang": [2.36, 2.38, 2.39], "each_atom's_nearest_in_the_slab_ang": ["Cl 2.45", "Cl 2.49", "Cl 2.57"], "heights_over_the_clean_slab's_highest_atom_but_H_ang": [0.57, 0.65, 1.03], "largest_move_of_a_slab_atom_but_H_ang": 0.33, "bader_charge_e": 0.02, "atoms'_Hirshfeld_moments_muB": [0.9, 1.0, 1.1], "moment_of_the_cell_muB": 3.0, "highest_filled_and_lowest_empty_level_on_the_mesh_from_the_vacuum_eV": [-4.36, -3.51], "binding_within_the_cluster_lifted_off_and_frozen_eV": 5.63, "binding_of_that_frozen_cluster_to_the_slab_eV": 1.24, "distance_to_its_periodic_image_ang": 10.5, "atoms_from_its_middle_ang": ["Rh -0.88 1.03 -0.18", "Rh 1.34 0.24 -0.10", "Rh -0.46 -1.27 0.28"], "nearest_slab_atoms_ang": ["Cl -0.59 3.19 -1.29", "Cl 3.53 -0.40 -1.12", "Cl -2.16 -2.92 -0.72", "O -0.64 -1.37 -2.73", "Si -0.45 2.33 -3.15"]}, "heaped": {"shape": "planar", "raised_atoms": 1, "distances_between_neighbours_ang": [2.35, 2.35, 2.38], "each_atom's_nearest_in_the_slab_ang": ["Cl 2.46", "O 2.52, Cl 2.55", "Cl 3.69"], "heights_over_the_clean_slab's_highest_atom_but_H_ang": [0.81, 0.27, 2.21], "largest_move_of_a_slab_atom_but_H_ang": 0.28, "bader_charge_e": 0.01, "atoms'_Hirshfeld_moments_muB": [0.9, 0.8, 1.3], "moment_of_the_cell_muB": 3.0, "highest_filled_and_lowest_empty_level_on_the_mesh_from_the_vacuum_eV": [-4.26, -3.35], "binding_within_the_cluster_lifted_off_and_frozen_eV": 5.62, "binding_of_that_frozen_cluster_to_the_slab_eV": 1.27, "distance_to_its_periodic_image_ang": 10.6, "atoms_from_its_middle_ang": ["Rh 1.20 0.58 -0.28", "Rh -1.08 0.18 -0.83", "Rh -0.13 -0.77 1.11"], "nearest_slab_atoms_ang": ["Cl 2.05 2.46 -1.63", "O -1.96 1.17 -2.96", "Cl -3.54 -0.38 -1.08", "Si -3.29 0.25 -3.00"]}, "reacted": {"shape": "planar", "distances_between_neighbours_ang": [2.46, 2.53, 2.54], "each_atom's_nearest_in_the_slab_ang": ["O 2.17, Cl 2.29, Si 2.42", "Si 2.22, Cl 2.23", "Si 2.32, Cl 2.47, Cl 2.56"], "heights_over_the_clean_slab's_highest_atom_but_H_ang": [-0.27, -0.19, -0.2], "slab_bonds_parted": {"Cl–Si": 2}, "largest_move_of_a_slab_atom_but_H_ang": 2.18, "bader_charge_e": 0.04, "atoms'_Hirshfeld_moments_muB": [0.1, -0.1, 0.8], "moment_of_the_cell_muB": 1.0, "highest_filled_and_lowest_empty_level_on_the_mesh_from_the_vacuum_eV": [-5.81, -4.85], "distance_to_its_periodic_image_ang": 10.4, "atoms_from_its_middle_ang": ["Rh 0.17 1.43 -0.05", "Rh -1.33 -0.52 0.03", "Rh 1.17 -0.91 0.02"], "nearest_slab_atoms_ang": ["O 0.61 1.64 -2.17", "Si -1.84 -1.00 -2.07", "Cl -3.38 -1.08 0.71", "Cl 0.51 0.43 1.98", "Si 1.84 0.61 -1.60", "Cl 1.74 -3.39 -0.25", "Cl -1.84 3.10 0.18", "O 2.09 -0.42 -2.87", "O -0.98 -2.34 -2.49", "Si -0.64 1.54 -3.21", "O -1.38 0.13 -3.18", "O 3.17 1.58 -1.59", "O -3.38 -1.37 -2.53"]}}, "lone_adatom": {"binding_against_the_free_atom_eV": {"r²SCAN+rVV10": 1.44, "PBEsol": 2.26, "rev-vdW-DF2": 1.66}, "in_r²SCAN+rVV10": {"each_atom's_nearest_in_the_slab_ang": ["Cl 2.34, Cl 2.41, Cl 2.51"], "heights_over_the_clean_slab's_highest_atom_but_H_ang": [-0.36], "largest_move_of_a_slab_atom_but_H_ang": 0.4, "bader_charge_e": 0.07, "atoms'_Hirshfeld_moments_muB": [0.9], "moment_of_the_cell_muB": 1.0, "highest_filled_and_lowest_empty_level_on_the_mesh_from_the_vacuum_eV": [-4.05, -2.74]}}, "free_atom's_unpaired_electrons": {"r²SCAN+rVV10": 3.0, "PBEsol": 3.0, "rev-vdW-DF2": 3.0, "HSE06+D3(BJ)": 3.0}, "bulk_metal_cohesive_energy_eV": {"r²SCAN+rVV10": 5.79, "PBEsol": 6.67, "rev-vdW-DF2": 6.11}, "clean_slab_in_r²SCAN+rVV10": {"band_edges_from_the_vacuum_on_a_2x2_mesh_through_Gamma_eV": [-8.56, -1.8]}, "other_runs": "Those of the lone adatom, the clean slab and the other references are in this pair's record of two atoms, and each smaller cluster's in its own.", "notes_on_the_results": {"doubts": ["With 1, 2 and 3 Rh a reacted structure lies lower in r²SCAN+rVV10, so the intact ones that the energies use are only metastable."]}, "run_times": ["relaxations with a learned potential, and not DFT, 4 runs (107 atoms): 1 to 7 s each on one shared H100.", "search for a cluster's structures on the learned potential PET-MAD-S v1.6.0 (107 atoms): 738 s on 8 vCPUs (AMD EPYC).", "search for a cluster's structures on the learned potential PET-OMat-S v1.0.0 (107 atoms): 791 s on 8 vCPUs (AMD EPYC).", "r²SCAN+rVV10 points of a first look at a cluster, in the DFT code, 13 runs (107 atoms): 246 to 493 s each on 8 vCPUs (AMD EPYC 9755, Intel Xeon).", "r²SCAN+rVV10 points of a first look at a cluster (first steps chosen on PET-MAD-S v1.6.0, corrected to them), in the DFT code, 4 runs (107 atoms): 380 to 890 s each on 8 vCPUs (AMD EPYC, AMD EPYC 9755).", "r²SCAN+rVV10 points of a first look at a cluster (first steps chosen on PET-OMat-S v1.0.0, corrected to them), in the DFT code, 5 runs (107 atoms): 288 to 695 s each on 8 vCPUs (AMD EPYC 9755, Intel Xeon).", "r²SCAN+rVV10 points that relax a cluster, in the DFT code, 6 runs (107 atoms): 245 to 2,394 s each on 8 vCPUs (AMD EPYC 9755, Intel Xeon).", "r²SCAN+rVV10 points that relax a cluster (first steps chosen on PET-OMat-S v1.0.0, corrected to them), in the DFT code (107 atoms): 2,573 s on 8 vCPUs (AMD EPYC 9755).", "r²SCAN+rVV10 points that relax a cluster (first steps chosen on PET-MAD-S v1.6.0, corrected to them), in the DFT code, 2 runs (107 atoms): 94 to 1,813 s each on 8 vCPUs (AMD EPYC, AMD EPYC 9755).", "r²SCAN+rVV10 points that relax a cluster, with the search for lower states, in the DFT code, 4 runs (107 atoms): 563 to 3,191 s each on 16 vCPUs (AMD EPYC, Intel Xeon, Intel Xeon 6975P-C).", "r²SCAN+rVV10 points that relax a cluster, with the search for lower states (first steps chosen on PET-MAD-S v1.6.0, corrected to them), in the DFT code (107 atoms): 427 s on 16 vCPUs (AMD EPYC).", "PBEsol points that relax a cluster, with the search for lower states, in the DFT code, 3 runs (107 atoms): 323 to 893 s each on 16 vCPUs (AMD EPYC, Intel Xeon 6975P-C).", "rev-vdW-DF2 points that relax a cluster, with the search for lower states, in the DFT code, 2 runs (107 atoms): 345 to 573 s each on 16 vCPUs (AMD EPYC, Intel Xeon).", "r²SCAN+rVV10 single points of a cluster lifted off its slab, with the search for lower states, in the DFT code, 2 runs (3 atoms): 192 to 220 s each on 8 vCPUs (AMD EPYC)."]}